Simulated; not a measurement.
{"formula": "Rb2Cu2CrS4", "space_group": "P4_2/mcm", "property": "magnetic ground state among collinear orders", "method": {"name": "r²SCAN", "program": "dft", "known_error": "On insulators without a U in our tests, it told rightly whether a magnet has a net moment or is an antiferromagnet in 124 of 135, missed measured ordered moments by 0.4 μB on average, and gave an order to 9 of 22 that really have none. Its competing phases and elements may have used any of our builds. Put on one zero, their energies agreed within 0.13 meV per atom in nine of ten, but about one magnetic run in fifty ended in another state."}, "notes": ["The moments are spins alone, and a site's is that within a sphere whose radius is about 0.4 of its atom's shortest bond."], "caution": "Some of these results are doubtful; see the notes after them.", "values": {"magnetic_order": "ferromagnetic", "kind_of_order_is_decided_in_this_method": false, "net_moment_μB_per_formula_unit": 2.0, "magnetisation_T": 0.11, "site_moments_μB": {"Cr": 1.9}, "list_of_orders": [{"order": "parallel spins", "energy_meV_per_magnetic_atom": 0}, {"order": "spins opposed in none of the Cr–Cr pairs at 5.61 Å and half at 6.50 Å", "energy_meV_per_magnetic_atom": 0.5}, {"order": "spins opposed in none of the Cr–Cr pairs at 5.61 Å and all at 6.50 Å", "energy_meV_per_magnetic_atom": 0.9}, {"order": "spins opposed in half of the Cr–Cr pairs at 5.61 Å and none at 6.50 Å", "energy_meV_per_magnetic_atom": 1.2}, {"order": "spins opposed in all of the Cr–Cr pairs at 5.61 Å and none at 6.50 Å", "energy_meV_per_magnetic_atom": 2.2}]}, "structure": {"cell": {"a": 5.615, "c": 13.009}, "sites": [["Rb", "4i", 0.2619, 0.2619, 0], ["Cu", "4e", 0, 0.5, 0.25], ["Cr", "2b", 0, 0, 0.25], ["S", "8o", 0.232, 0.232, 0.3435]], "relaxed_in": "r²SCAN", "starting_structure": "a guess, made by putting other elements into another crystal's structure, and relaxing or resizing it with learned potentials"}, "ground_state": {"method": "r²SCAN", "program": "dft", "energy_above_hull_meV_per_atom": 0}, "notes_on_the_results": {"notes": ["By their coarse meshes of k-points, the list's energies can be several meV off.", "The magnetic order is undecided, since the lowest states are too close to rank with confidence. One of them has opposed spins and no net moment, and the values are for another.", "This is the lowest state found from 15 collinear starts. The list's distances and energies, per Cr, are from rougher runs with fewer k-points, on the structure relaxed from parallel spins. With the full k-points, and relaxed only where that promised a gain, the best other state of short period (spins opposed in none of the pairs at 5.61 Å and all at 6.50 Å) lies 0.9 meV per Cr higher. An order that turns over less often, as with two layers up and two down, or unevenly, as with one spin in four, lies closer to parallel spins, at +0.5 meV per Cr with the full k-points, but isn't counted as the best other state. The gap depends on the order: in r²SCAN and on the same k-points, another state, with opposed spins and no net moment, has a gap that is 0.18 eV wider. In the rougher runs, an opposed order at +3.0 meV per Cr has a gap in r²SCAN that is 0.64 eV wider than parallel spins'. The list leaves out further states, from +1.7 up.", "Calculated moments can open a gap as narrow as this crystal's in one that is really a metal, as r²SCAN's do in TaSe₂, though a real gap may also be wider."]}}